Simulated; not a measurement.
{"formula": "Rb2RaTa2O7", "space_group": "I4/mmm", "property": "orbital make-up of the electronic states", "method": {"name": "r²SCAN, with Löwdin's projections of the states", "program": "our DFT code", "known_error": "In our tests on 61 crystals, our DFT code and VASP agreed within 0.05 eV on a centre and 1 point on a share nine times in ten, but another choice of orbitals often changes a share by 10 to 60% of itself, and typically moves a centre by 0.1 eV, or by 0.3 for an early metal's d and 0.7 for a metal's p."}, "notes": ["Our DFT code projects the states on free atoms' orbitals, made orthogonal by Löwdin's method, and our own script averages over energy, so counts and shares are approximate.", "A shell's centre is the mean energy of the middle 80% of its filled states, over all its element's atoms, and its marks are the means around their 10% and 90% points. Its count includes its share of the bonds, so a formally empty shell has one too.", "What a shell has below the lowest energy that is counted, as in the 2s bands of N, O and F, is left out, so its count can be short.", "Energies are from the valence-band top, and states are counted down to −12 eV, or −17 for Rb 4p. A shell may have gaps between its marks, so its centre is a mean and needn't be a level. Weight in a distant band can pull a mark far out, and the centre too.", "The shares of the highest filled and the lowest empty state are means over any states that are degenerate with them. Those within 0.3 eV can differ, since a flatter band nearby can outweigh that state.", "The rest of the states lies in shells that aren't named, such as most elements' outer s, or in no orbital, as between the atoms. Most metals' empty p shells aren't projected on, so their neighbours' counts and shares take in part of that weight.", "The empty d shell of Ra is projected on for the shares, and not for the counts.", "The d shell of Ra is wide enough to take in part of the neighbours' states, so its weight in the filled states can be too high.", "These states are calculated without spin–orbit coupling, which would split Rb 4p and Ta 5d.", "The remaining notes are on the crystal's structure and ground state.", "Nearly all the compounds of Ra from which the hull is built are copies of like elements' compounds, so a missing competing phase is likelier than usual.", "The gap in r²SCAN is typically 20 to 30% too narrow, by our tests.", "With spin–orbit coupling a gap in r²SCAN is usually too narrow, so it needn't be nearer the real one than the gap without."], "structure": {"cell": {"a": 4.051, "c": 22.861}, "sites": [["Rb", "4e", 0, 0, 0.1931], ["Ra", "2a", 0, 0, 0], ["Ta", "4e", 0, 0, 0.4035], ["O", "2b", 0, 0, 0.5], ["O", "4e", 0, 0, 0.3231], ["O", "8g", 0, 0.5, 0.0903]], "relaxed_in": "r²SCAN", "starting_structure": "a guess, made by putting other elements into another crystal's structure, with its cell estimated from like compounds, by learned potentials and a fit to DFT's volumes"}, "values": {"filled_shells": {"Rb 4p": {"electrons_per_atom": 6.0, "centre_eV": -9.34, "lower_mark_eV": -9.6, "upper_mark_eV": -9.1}, "Ta 5d": {"electrons_per_atom": 2.4, "centre_eV": -3.42, "lower_mark_eV": -5.7, "upper_mark_eV": -2.0}, "O 2p": {"electrons_per_atom": 5.0, "centre_eV": -2.08, "lower_mark_eV": -4.4, "upper_mark_eV": -0.5}}, "shares_within_0.3_eV_of_the_valence_band_top_percent": {"O 2p": 95, "Ra 6d": 1, "Ta 5d": 1, "the rest": 4}, "shares_within_0.3_eV_of_the_conduction_band_bottom_percent": {"Ta 5d": 95, "O 2p": 3, "Ra 6d": 1, "the rest": 1}, "shares_of_the_highest_filled_state_percent": {"O 2p": 94, "Ta 5d": 1, "the rest": 5}, "shares_of_the_lowest_empty_state_percent": {"Ta 5d": 97, "Ra 6d": 2}}, "ground_state": {"method": "r²SCAN", "program": "our DFT code", "energy_above_hull_meV_per_atom": 0, "magnetic_order": "none"}, "notes_on_the_results": {"notes": ["The highest energy at which Rb 4p holds most of the states is −9.08 eV, with no empty range between that and the next filled states."]}, "run_times": {"this_property": ["Our DFT code, r²SCAN single point with density of states, 2 runs (12 atoms, 7×7×7 k-mesh, 14×14×14 k-mesh for the density of states): 33 to 41 s each on 16 vCPUs (Intel Xeon).", "Of these, the runs added for the analysis of the shells (methods run: r²SCAN) used 11 vCPU-minutes.", "Of these, the runs added for the analysis of the band edges (methods run: r²SCAN) used 8.8 vCPU-minutes.", "A calculation may also rest on runs that weren't added for it."]}}